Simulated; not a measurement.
{"title": "Electromigration barriers: the Al antisite with a vacancy in LiAl", "crystal": {"formula": "LiAl", "structure": "B32", "space group": "Fd-3m (227)", "r²SCAN conventional cell's edges in Å, and its angles": [6.344, 6.344, 6.344, 90.0, 90.0, 90.0]}, "method": "Plane-wave PAW DFT in our DFT code, in a periodic cell of 108 sites, at the perfect crystal's lattice at 0 K, with no spin–orbit coupling or zero-point energy. The learned potential PET-MAD proposed the starting structures, and gives none of the values. Structures and vibrations are r²SCAN's, without spin, with 0.25 eV of Gaussian smearing and k-points about 0.23 Å⁻¹ apart. Energies are single points on an interpolated mesh that is three times as fine, extrapolated from 0.15 eV of smearing to none, each with a search for lower electronic and magnetic states at 0.33 Å⁻¹. PBEsol and RPBE take those structures, scaled to their own volumes of the crystal. The smooth cutoff's middle is 360 eV in r²SCAN and 360 eV in the others. Each energy is corrected to zero pressure, by r²SCAN's stress and bulk modulus. The vibrations of form 2, form 4, form 3 and the saddle of hop 2 were run separately, in 11 minutes on an H100, and aren't among its listed runs.", "lab_check": "This method missed its lab check. The main method differed from the measured values of 12 energies of vacancies' formation and migration by 12% on average; 5 elements' activation energies of self-diffusion by 3% on average; 5 elements' diffusion coefficients at high temperatures by a factor of 6.9 on average (all too low); 7 tracers' activation energies in compounds by 27% on average (5 too high); and 4 tracers' diffusion coefficients in compounds by a factor of 110 on average (all too low). Those are in Al, Co, Cu, Mo, MoSi2, Ni2Si, Ni3Al, NiAl, TiAl and W, and we found no firm value for Ru, Rh or Ir. Only the compounds' tracers were outside our limits. Compounds were taken as exactly stoichiometric, though a slight excess of one element can move their energies by more than these misses.", "our_tests": "In r²SCAN, in five or six crystals of high symmetry, cells of over twice the size moved 24 single defects' formation energies by 2% on average (0.13 eV at most), and 10 vacancies' barriers by 2% (0.08 eV). One of those cells' 9 searches for an interstitial missed its lowest form, by 0.2 eV. Denser k-points moved such energies by under 1% on average, and prefactors by up to threefold. A second search, on another potential, repeated 20 of 20 defects' barriers, and VASP's single points differed on 13 by under 1% on average (0.04 eV at most). A search can still miss a lower form or route. ", "about": "As this defect travels it carries 1 Al atom with it and 2 Li atoms the other way. A migration barrier is the highest saddle of the lowest route found on which the defect advances without end, over the lowest form that has the same atoms, which needn't lie on that route. How much it carries depends on its number too, so the activation energy adds its formation energy, with atoms taken from or given to the bulk. That is an effective energy at 300 °C, with the chemical potentials that the bulk's single defects set at the exact composition. Rates are from classical harmonic transition-state theory, with the forms in equilibrium with each other, and are poor for barriers under about 0.15 eV. All methods use r²SCAN's vibrations of all the free atoms, in which any mode under 1.0 THz counts as that, but for a saddle's unstable one. Diffusion is that of a walk on the listed hops. A hop with no prefactor of its own takes that of r²SCAN's limiting one, and a form with no vibrations of its own takes the entropy of r²SCAN's lowest. The walk's count of parallel paths can be threefold off. The temperatures stand for a working chip, an accelerated test and the hottest step in making its wiring, at zero pressure. The current's force isn't calculated here. Lengths are in Å, volumes in Å³, charges in e and moments in μB. Bader charges are rough, and are left out where the program found their basins unstable.", "search": {"about": "The potential tried hops of near atoms of either element into an empty site, and of two in a chain where one alone fell back. The defect had to stay within about 5 Å across, with at most three further misplaced atoms or empty sites. It sought no saddle over 7 eV. r²SCAN screened the likely hops by single points, and refined the lowest routes by climbing-image elastic bands.", "on the potential": {"forms": 11, "elastic bands": 17}, "in r²SCAN": {"single points": 8, "relaxations": 4, "elastic bands": 3}}, "binding energy of form 1 against its parts far apart (Li vacancy and Al on Li's site), in eV, positive if bound": {"r²SCAN": 0.05, "PBEsol": 0.05, "RPBE": 0.05}, "supercell": [[0.0, 9.5155, 9.5155], [9.5155, 0.0, 9.5155], [9.5155, 9.5155, 0.0]], "perfect crystal, in r²SCAN": {"Li": {"mean Bader charge": 0.85, "mean Bader volume": 3.7}, "Al": {"mean Bader charge": -0.85, "mean Bader volume": 28.2}}, "forms, with energies over each method's lowest": [{"form": 1, "energy, eV": {"r²SCAN": 0.0, "PBEsol": 0.0, "RPBE": 0.0}, "in r²SCAN": {"parts": [{"part": "Li vacancy", "neighbours": {"Al": "1 at 2.41, 3 at 2.66, 1 at 2.68, 3 at 3.21, 3 at 3.23", "Li": "3 at 2.52"}, "neighbours in the perfect cell": {"Li": "4 at 2.75", "Al": "4 at 2.75, 6 at 3.17"}, "neighbours' mean Bader charges": {"Al": -0.66, "Li": 0.85}}, {"part": "Al on Li's site", "neighbours": {"Al": "3 at 2.69, 4 at 2.92", "Li": "3 at 2.81"}, "Bader charge": -0.22, "Bader volume": 20.8}], "the parts' distances from each other, from an antisite's lattice site": [2.75], "structure": {"elements, in order": "Li52Al55", "positions": [[7.901, 7.9014, 4.7834], [6.3015, 6.3021, 3.2081], [11.2333, 11.2332, 4.6254], [9.5325, 9.5323, 3.1867], [7.9018, 4.7833, 7.9018], [6.3019, 3.2085, 6.3019], [11.1022, 7.9316, 7.9319], [9.5294, 6.3415, 6.3413], [14.288, 11.1032, 7.9393], [12.6874, 9.5506, 6.3184], [11.2342, 4.6246, 11.2336], [9.5329, 3.1864, 9.5328], [14.2877, 7.9398, 11.103], [12.6879, 6.3179, 9.5506], [17.4473, 11.0955, 11.0954], [15.8719, 9.5113, 9.5112], [4.7843, 7.9019, 7.9017], [3.206, 6.3045, 6.304], [7.932, 11.1027, 7.9321], [6.3419, 9.5303, 6.3416], [11.1032, 14.2874, 7.9396], [9.5505, 12.6877, 6.3182], [7.9315, 7.9321, 11.1029], [6.3418, 6.3415, 9.5297], [11.0869, 11.0872, 11.0869], [9.492, 9.4922, 9.4923], [14.2711, 14.2709, 11.1086], [12.6804, 12.6802, 9.5182], [11.103, 7.9401, 14.2869], [9.551, 6.3178, 12.6871], [14.271, 11.1086, 14.2711], [12.6804, 9.5185, 12.6803], [17.4245, 14.2779, 14.2777], [15.8679, 12.682, 12.6823], [4.6245, 11.2338, 11.2338], [3.1867, 9.5327, 9.5327], [7.9386, 14.2877, 11.104], [6.3184, 12.6872, 9.5514], [11.0952, 17.4475, 11.0948], [9.5108, 15.871, 9.5119], [7.9391, 11.1037, 14.2879], [6.3182, 9.5515, 12.6875], [11.1088, 14.2709, 14.2709], [9.5183, 12.68, 12.6802], [14.2778, 17.425, 14.2778], [12.6824, 15.8682, 12.6822], [11.0952, 11.0947, 17.4472], [9.5109, 9.5113, 15.8712], [14.2782, 14.2774, 17.4248], [12.6821, 12.6821, 15.8683], [17.4448, 17.4446, 17.4448], [15.8653, 15.8656, 15.8656], [1.6217, 1.6219, 1.6216], [0.0091, 0.0099, 0.0095], [4.7105, 4.7101, 1.6445], [3.1755, 3.1755, -0.0351], [7.9246, 7.9246, 1.5974], [6.3255, 6.3258, 0.0176], [4.7105, 1.6447, 4.7102], [3.1755, -0.0349, 3.1756], [7.957, 4.7498, 4.7495], [6.3989, 3.1706, 3.1704], [11.1078, 7.9267, 4.7604], [9.5245, 6.3444, 3.1805], [7.9245, 1.5975, 7.9244], [6.3257, 0.0174, 6.3255], [11.1075, 4.7605, 7.9268], [9.5243, 3.1806, 6.3444], [14.269, 7.9304, 7.9303], [12.6844, 6.3445, 6.3446], [1.6454, 4.7106, 4.7104], [-0.0348, 3.1758, 3.1758], [4.7501, 7.9562, 4.7503], [3.1705, 6.3986, 3.1702], [7.9268, 11.1076, 4.7601], [6.3444, 9.524, 3.1807], [4.7498, 4.7502, 7.9562], [3.1704, 3.1701, 6.3984], [7.9027, 7.9026, 7.9027], [6.2462, 6.2452, 6.2455], [11.0875, 11.0878, 7.9436], [9.5247, 9.5248, 6.3256], [7.9262, 4.7601, 11.1076], [6.3441, 3.1807, 9.524], [11.0878, 7.9439, 11.0879], [9.5246, 6.3257, 9.5252], [14.2777, 11.1001, 11.1001], [12.687, 9.5159, 9.5156], [1.5967, 7.9251, 7.9252], [0.018, 6.3257, 6.3254], [4.7605, 11.1076, 7.9266], [3.1807, 9.5235, 6.3445], [7.9302, 14.2689, 7.93], [6.3446, 12.684, 6.3443], [4.7606, 7.9266, 11.1074], [3.1808, 6.3444, 9.5238], [7.9445, 11.0876, 11.0876], [6.3259, 9.525, 9.5248], [11.1006, 14.2776, 11.1002], [9.5158, 12.6873, 9.5157], [7.9302, 7.93, 14.2686], [6.3442, 6.3443, 12.6841], [11.1005, 11.1001, 14.2778], [9.5157, 9.5159, 12.6871], [14.272, 14.2718, 14.2721], [12.6814, 12.681, 12.6811], [4.5608, 4.5624, 4.5619]]}}}, {"form": 2, "energy, eV": {"r²SCAN": 0.06, "PBEsol": 0.06, "RPBE": 0.05}, "in r²SCAN": {"parts": ["Li vacancy", "Al on Li's site"], "the parts' distances from each other, from an antisite's lattice site": [4.49], "its vibrations' entropy over form 1's, with thermal expansion, in k": 0.8, "its share of these defects at 300 °C": 0.37}}, {"form": 3, "energy, eV": {"r²SCAN": 0.06, "PBEsol": 0.07, "RPBE": 0.06}, "in r²SCAN": {"parts": ["Li vacancy", "Al on Li's site"], "the parts' distances from each other, from an antisite's lattice site": [5.26], "its vibrations' entropy over form 1's, with thermal expansion, in k": 0.8, "its share of these defects at 300 °C": 0.38}}, {"form": 4, "energy, eV": {"r²SCAN": 0.13, "PBEsol": 0.1, "RPBE": 0.08}, "in r²SCAN": {"parts": ["Li vacancy", "Al on Li's site"], "the parts' distances from each other, from an antisite's lattice site": [2.75], "other atoms far off any site, with that distance": [["Al", 1.37]], "its vibrations' entropy over form 1's, with thermal expansion, in k": 2.3, "its share of these defects at 300 °C": 0.07}}], "hops, with energies likewise": [{"hop": 1, "from form": 1, "to form": 4, "moves": ["Al goes 1.04 Å along about ⟨111⟩, from Li's site to off the sites"], "saddle, eV": {"r²SCAN": 0.13, "PBEsol": 0.1, "RPBE": 0.09}, "r²SCAN Vineyard prefactor from form 1, THz": 3.2}, {"hop": 2, "from form": 2, "to form": 1, "moves": ["Li goes 2.22 Å along about ⟨111⟩, from Li's site to Li's site"], "saddle, eV": {"r²SCAN": 0.13, "PBEsol": 0.11, "RPBE": 0.1}, "r²SCAN Vineyard prefactor from form 1, THz": 2.5}, {"hop": 3, "from form": 2, "to form": 3, "moves": ["Li goes 2.24 Å along about ⟨1-11⟩, from Li's site to Li's site"], "saddle, eV": {"r²SCAN": 0.17, "PBEsol": 0.18, "RPBE": 0.15}, "r²SCAN Vineyard prefactor from form 1, THz": 4.6}], "directions": {"in any direction": {"the hops in one period of r²SCAN's route, each in some orientation and sense": [3, 3, 2, 1, 1, 2, 3, 3, 2, 1, 1, 2], "limiting hop": {"r²SCAN": 3, "PBEsol": 3, "RPBE": 3}, "migration barrier, eV": {"r²SCAN": 0.17, "PBEsol": 0.18, "RPBE": 0.15, "spread": "0.03 eV, or 17% of their mean size"}, "r²SCAN migration volume": 4.0, "rates": {"r²SCAN unstable mode, i THz": 2.9, "r²SCAN Vineyard prefactor from form 1, in the fixed cell, THz": 4.6, "prefactor with thermal expansion, as used, THz": 13.0, "log10 of the passages over one such saddle each way, per second, over the number of defects in the lowest form": {"100 °C": {"r²SCAN": 10.8, "PBEsol": 10.7, "RPBE": 11.1, "spread": 0.4}, "300 °C": {"r²SCAN": 11.6, "PBEsol": 11.5, "RPBE": 11.8, "spread": 0.3}, "400 °C": {"r²SCAN": 11.8, "PBEsol": 11.8, "RPBE": 12.0, "spread": 0.2}}}, "log10 of the defect's own diffusion coefficient at 300 °C, in cm²/s": {"r²SCAN": -5.4, "PBEsol": -5.2, "RPBE": -5.2}, "limiting saddle, in r²SCAN": {"moving atoms": [{"element": "Li", "off the straight line": 0.01, "neighbours": {"Al": "6 at 2.67", "Li": "1 at 3.20, 3 at 3.23, 2 at 3.27"}, "Bader charge": 0.84, "Bader volume": 3.7}], "structure": {"elements, in order": "Li52Al55", "positions": [[3.1562, 3.149, 3.1431], [6.5122, 6.491, 3.3066], [11.1047, 11.1017, 4.7465], [9.3965, 9.3796, 3.3097], [8.0454, 4.9072, 7.7862], [6.3451, 3.1786, 6.375], [10.9644, 7.8137, 7.8016], [8.7012, 7.1419, 5.5481], [14.2628, 11.1122, 7.9359], [12.6862, 9.5133, 6.3666], [11.1042, 4.7523, 11.1071], [9.5028, 3.1942, 9.4907], [14.2887, 7.9165, 11.1268], [12.6703, 6.3472, 9.503], [17.456, 11.0798, 11.1188], [15.8482, 9.5241, 9.5086], [4.7737, 7.9435, 7.9242], [3.1696, 6.3411, 6.3569], [7.9043, 11.0944, 7.9324], [6.4731, 9.3681, 6.2209], [11.1142, 14.2593, 7.9275], [9.5198, 12.6894, 6.3459], [7.9325, 7.9409, 11.0974], [6.3464, 6.3184, 9.5166], [11.114, 11.0999, 11.0958], [9.5443, 9.5208, 9.5078], [14.2719, 14.2602, 11.1103], [12.6949, 12.6844, 9.523], [11.1059, 7.9297, 14.2723], [9.5204, 6.3404, 12.6873], [14.2942, 11.0919, 14.2834], [12.6838, 9.5217, 12.682], [17.4319, 14.2696, 14.2708], [15.8562, 12.6864, 12.6775], [4.7599, 11.1021, 11.0998], [3.1782, 9.5276, 9.5157], [7.9049, 14.267, 11.1114], [6.3215, 12.6923, 9.5259], [11.0997, 17.4725, 11.1025], [9.5232, 15.8501, 9.5156], [7.9211, 11.1069, 14.2693], [6.3394, 9.5199, 12.6893], [10.9807, 14.4045, 14.3889], [9.5421, 12.6892, 12.6904], [14.2706, 17.4379, 14.2674], [12.6773, 15.8394, 12.6858], [11.1119, 11.0972, 17.4538], [9.5163, 9.5195, 15.8636], [14.2785, 14.268, 17.4385], [12.6655, 12.7057, 15.8535], [17.4425, 17.4439, 17.4514], [15.8593, 15.8619, 15.8627], [1.5582, 1.5678, 1.5979], [-0.0015, -0.0002, -0.0143], [4.7748, 4.7878, 1.628], [3.1709, 3.1867, -0.0037], [7.9309, 7.9361, 1.5366], [6.3405, 6.34, -0.0041], [4.7588, 1.5947, 4.76], [3.1768, -0.0002, 3.1783], [7.9375, 4.7079, 4.7697], [6.3426, 3.1664, 3.1772], [11.1455, 7.9158, 4.7754], [9.5058, 6.3532, 3.1264], [7.9297, 1.5769, 7.927], [6.3381, -0.0028, 6.3412], [11.0657, 4.7967, 7.8945], [9.5201, 3.1318, 6.3449], [14.2828, 7.9248, 7.9317], [12.728, 6.3436, 6.3498], [1.5951, 4.7574, 4.7552], [-0.0029, 3.1819, 3.1786], [4.71, 7.9214, 4.7477], [3.1523, 6.348, 3.1718], [7.9264, 11.1422, 4.7586], [6.3752, 9.48, 3.2107], [4.7547, 4.7593, 7.9303], [3.1905, 3.1894, 6.3263], [7.9485, 7.922, 7.9844], [6.2806, 6.3366, 6.3128], [11.1042, 11.1078, 7.9295], [9.5039, 9.564, 6.3378], [7.9344, 4.7582, 11.1129], [6.3651, 3.1927, 9.5019], [11.0942, 7.9353, 11.105], [9.5183, 6.3434, 9.5603], [14.2814, 11.0916, 11.1102], [12.6709, 9.4923, 9.498], [1.5874, 7.9294, 7.9292], [-0.0003, 6.3357, 6.3409], [4.7764, 11.0864, 7.9063], [3.1704, 9.5131, 6.339], [7.9272, 14.2719, 7.933], [6.3472, 12.6948, 6.3445], [4.7574, 7.9301, 11.1036], [3.1772, 6.3412, 9.5184], [7.9358, 11.098, 11.0962], [6.3464, 9.5128, 9.5189], [11.1005, 14.2723, 11.0984], [9.5159, 12.6841, 9.5142], [7.9317, 7.9308, 14.2737], [6.3475, 6.3465, 12.6845], [11.1015, 11.0901, 14.2776], [9.5166, 9.5182, 12.687], [14.2831, 14.2751, 14.2752], [12.6705, 12.6998, 12.7105], [4.7595, 4.7658, 4.6973]]}}}}, "for reference, copper's vacancy, calculated alike": {"migration barrier, eV": {"r²SCAN": 0.81, "PBEsol": 0.82, "RPBE": 0.69}, "activation energy, with its formation, eV": {"r²SCAN": 1.96, "PBEsol": 2.07, "RPBE": 1.68}}, "notes_on_the_results": {"doubts": ["In r²SCAN, PBEsol and RPBE one defect would take over 5% of the sites (stoichiometric) at some temperature up to 400 °C, so the dilute model gives no values there."]}, "run_times": ["r²SCAN relaxation of the crystal, and its stresses in each functional, in our DFT code (4 atoms): 29 s on 16 vCPUs (AMD EPYC).", "r²SCAN relaxation in our DFT code (108 atoms): 8 s on 16 vCPUs (AMD EPYC).", "r²SCAN single point, with a search for lower electronic states, in our DFT code, 8 runs (107 to 108 atoms): 10 to 20 s each on one H200.", "PBEsol single point, with a search for lower electronic states, in our DFT code, 8 runs (107 to 108 atoms): 9 to 14 s each on one H200.", "RPBE single point, with a search for lower electronic states, in our DFT code, 8 runs (107 to 108 atoms): 9 to 17 s each on one H200.", "r²SCAN vibrations in our DFT code, 5 runs (107 to 108 atoms): 8 to 234 s each on one H200.", "search for forms and paths on a learned potential (107 atoms): 155 s on 16 vCPUs (Intel Xeon).", "r²SCAN single points on proposed structures in our DFT code, 2 runs (107 atoms): 6 to 9 s each on one H200.", "r²SCAN relaxation in our DFT code, 4 runs (107 atoms): 6 to 11 s each on one H200.", "r²SCAN climbing-image elastic band in our DFT code, 3 runs (107 atoms): 11 s each on one H200."]}